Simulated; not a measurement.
{"series": "Diffusion of O as an interstitial, at charge 0, along grain boundaries of Si (diamond)", "what_changes": "the boundary", "about": "These values are gathered from the members' own records, and the series may have further members that aren't given here. A pair of members is compared in the methods that have both. The methods disagree on it if two put it in opposite orders, each by more than any stated margin, and it's otherwise too close to tell if one is within that margin. Signs are counted likewise. A percentage is null where the mean size is within the margin. Agreement between methods doesn't show that they're right.", "quantities": [{"quantity": "migration barrier in the easiest direction, in eV", "methods_and_checks": ["r²SCAN forms and saddles in the DFT code, from a learned potential's search, with the other methods as single points on those structures, scaled to their own lattices. They're at 0 K, with one defect in a small periodic cell. Each migration barrier counts from the lowest state in its own cell, so a boundary that binds the mover can have a higher one than the crystal and still carry more. A migration barrier leaves out the cost of forming the defect. A charged cell has no correction for its images. DD-PBE0 is a dielectric-dependent hybrid, whose share of exact exchange, 0.085, is one over r²SCAN's electronic permittivity of the host. Too few measurements could be compared to pass or fail our migration barriers in semiconductors. The mean error of r²SCAN was 1.39 eV for 5 activation energies of guests in polycrystalline Si, two of them of one guest (51% of their size, with 4 of ours too low). A dopant's measured one includes the cost of forming the defect that carries it, which a migration barrier doesn't. Counted instead from the dopant on its site, as we did only afterwards, As's two values are 30 and 33% too low."], "members": [{"member": "Σ3 (111)[1-10] symmetric tilt boundary", "r²SCAN": 2.41, "HSE06": 2.58, "DD-PBE0": 2.34, "PBEsol": 1.92}, {"member": "Σ9 (221)[1-10] symmetric tilt boundary", "r²SCAN": 2.66, "HSE06": 2.82, "DD-PBE0": 2.56, "PBEsol": 2.15}, {"member": "Σ5 (310)[001] symmetric tilt boundary", "r²SCAN": 2.65, "HSE06": 2.77, "DD-PBE0": 2.52, "PBEsol": 2.25}, {"member": "Σ5 (210)[001] symmetric tilt boundary", "r²SCAN": 3.0, "HSE06": 3.13, "DD-PBE0": 2.84, "PBEsol": 2.43}, {"member": "Σ3 (112)[1-10] symmetric tilt boundary", "r²SCAN": 2.96, "HSE06": 3.01, "DD-PBE0": 2.81, "PBEsol": 2.48}, {"member": "Σ11 (113)[1-10] symmetric tilt boundary", "r²SCAN": 2.95, "HSE06": 3.02, "DD-PBE0": 2.85, "PBEsol": 2.57}, {"member": "Σ7 (321)[-111] symmetric tilt boundary", "r²SCAN": 3.46, "HSE06": 3.57, "DD-PBE0": 3.26, "PBEsol": 2.82}], "agreement": {"margin": 0.05, "all methods": {"on_each_member's_sign": {"agree": 7, "disagree": 0}, "on_each_pair's_order": {"agree": 17, "disagree": 1, "too_close_to_tell": 3}}, "HSE06 against r²SCAN": {"on_each_member's_sign": {"agree": 7, "disagree": 0}, "on_each_pair's_order": {"agree": 17, "disagree": 0, "too_close_to_tell": 4}, "mean_difference": 0.116, "mean_absolute_difference_as_percent_of_the_mean_size": 4.0, "mean_absolute_difference_in_changes_between_members_as_percent_of_their_mean_size": 13.5}, "DD-PBE0 against r²SCAN": {"on_each_member's_sign": {"agree": 7, "disagree": 0}, "on_each_pair's_order": {"agree": 17, "disagree": 0, "too_close_to_tell": 4}, "mean_difference": -0.13, "mean_absolute_difference_as_percent_of_the_mean_size": 4.5, "mean_absolute_difference_in_changes_between_members_as_percent_of_their_mean_size": 13.5}, "PBEsol against r²SCAN": {"on_each_member's_sign": {"agree": 7, "disagree": 0}, "on_each_pair's_order": {"agree": 17, "disagree": 0, "too_close_to_tell": 4}, "mean_difference": -0.496, "mean_absolute_difference_as_percent_of_the_mean_size": 17.3, "mean_absolute_difference_in_changes_between_members_as_percent_of_their_mean_size": 27.7}}}, {"quantity": "segregation energy of the lowest state, in eV (negative where it's bound)", "methods_and_checks": ["r²SCAN forms and saddles in the DFT code, from a learned potential's search, with the other methods as single points on those structures, scaled to their own lattices. They're at 0 K, with one defect in a small periodic cell. Each migration barrier counts from the lowest state in its own cell, so a boundary that binds the mover can have a higher one than the crystal and still carry more. A migration barrier leaves out the cost of forming the defect. A charged cell has no correction for its images. DD-PBE0 is a dielectric-dependent hybrid, whose share of exact exchange, 0.085, is one over r²SCAN's electronic permittivity of the host. Too few measurements could be compared to pass or fail our migration barriers in semiconductors. The mean error of r²SCAN was 1.39 eV for 5 activation energies of guests in polycrystalline Si, two of them of one guest (51% of their size, with 4 of ours too low). A dopant's measured one includes the cost of forming the defect that carries it, which a migration barrier doesn't. Counted instead from the dopant on its site, as we did only afterwards, As's two values are 30 and 33% too low."], "members": [{"member": "Σ3 (111)[1-10] symmetric tilt boundary", "r²SCAN": -0.02, "HSE06": -0.02, "DD-PBE0": -0.02, "PBEsol": 0.01}, {"member": "Σ9 (221)[1-10] symmetric tilt boundary", "r²SCAN": -0.51, "HSE06": -0.5, "DD-PBE0": -0.48, "PBEsol": -0.45}, {"member": "Σ5 (310)[001] symmetric tilt boundary", "r²SCAN": -0.58, "HSE06": -0.57, "DD-PBE0": -0.53, "PBEsol": -0.49}, {"member": "Σ5 (210)[001] symmetric tilt boundary", "r²SCAN": -0.82, "HSE06": -0.81, "DD-PBE0": -0.77, "PBEsol": -0.73}, {"member": "Σ3 (112)[1-10] symmetric tilt boundary", "r²SCAN": -0.77, "HSE06": -0.79, "DD-PBE0": -0.76, "PBEsol": -0.7}, {"member": "Σ11 (113)[1-10] symmetric tilt boundary", "r²SCAN": -0.75, "HSE06": -0.77, "DD-PBE0": -0.74, "PBEsol": -0.7}, {"member": "Σ7 (321)[-111] symmetric tilt boundary", "r²SCAN": -1.42, "HSE06": -1.45, "DD-PBE0": -1.37, "PBEsol": -1.27}], "agreement": {"margin": 0.05, "all methods": {"on_each_member's_sign": {"agree": 6, "disagree": 0, "too_close_to_tell": 1}, "on_each_pair's_order": {"agree": 17, "disagree": 0, "too_close_to_tell": 4}}, "HSE06 against r²SCAN": {"on_each_member's_sign": {"agree": 6, "disagree": 0, "too_close_to_tell": 1}, "on_each_pair's_order": {"agree": 18, "disagree": 0, "too_close_to_tell": 3}, "mean_difference": -0.00571, "mean_absolute_difference_as_percent_of_the_mean_size": 2.1, "mean_absolute_difference_in_changes_between_members_as_percent_of_their_mean_size": 4.2}, "DD-PBE0 against r²SCAN": {"on_each_member's_sign": {"agree": 6, "disagree": 0, "too_close_to_tell": 1}, "on_each_pair's_order": {"agree": 17, "disagree": 0, "too_close_to_tell": 4}, "mean_difference": 0.0286, "mean_absolute_difference_as_percent_of_the_mean_size": 4.1, "mean_absolute_difference_in_changes_between_members_as_percent_of_their_mean_size": 5.4}, "PBEsol against r²SCAN": {"on_each_member's_sign": {"agree": 6, "disagree": 0, "too_close_to_tell": 1}, "on_each_pair's_order": {"agree": 17, "disagree": 0, "too_close_to_tell": 4}, "mean_difference": 0.0771, "mean_absolute_difference_as_percent_of_the_mean_size": 11.1, "mean_absolute_difference_in_changes_between_members_as_percent_of_their_mean_size": 9.4}}}]}